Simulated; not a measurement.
{"material": "P4/mmm TiAl(001) on Ia-3 In₂O₃(110)", "family": "metals on semiconductors and insulators", "design": {"substrate": "In2O3", "film": "TiAl", "fit": 1}, "method": "One abrupt interface between two stoichiometric slabs in vacuum, at 0 K, with the film strained to the substrate. Indices are on the axes of each space group's standard setting. Each crystal was relaxed beforehand in r²SCAN+rVV10 in VASP. The learned potential PET-MAD ranked its faces and endings, and with D3 chose the arrangement, and but for magnetic metals and some other magnets set the film's thinning and inner displacements and each slab's far face, which DFT holds as they are. r²SCAN+rVV10 in our DFT code (PAW, 480 eV, dipole correction) relaxed up to 6 Å on each side of the interface, and the same atoms of each slab alone, for up to three pairs of endings. The values are those of the pair with the highest work of separation less the cost of its two cuts, which is the potential's less what the bare slabs gain in DFT. Band edges are those of the unstrained bulk crystals in HSE06, plus any spin–orbit shift from r²SCAN in VASP, lined up by the atoms' potentials in each slab's middle, and followed to the interface along any field there.", "check_against_measurements": {"summary": "The barriers were compared with published measurements on 249 pairs, whatever face was measured and with a pair's two barriers related by its measured gap, and were 0.45 eV off for electrons and 0.53 for holes (root mean square), with the largest misses on wide gaps. Their differences between two substrates under one metal beat predicting none, though for electrons only narrowly without the gaps of over 5 eV, but those between two metals on one substrate didn't: they were 0.44 eV off against 0.38, though 70% of those measured at 0.2 eV or more had the right sign. The works were compared with those of 62 pairs, mostly from liquid drops on ceramics or glass and then raised by 28% (the median by which the solid metals' calculated surface energies exceed their liquids' measured surface tensions), and were 0.76 J/m² too high on average, most of all on nitrides, SiC and diamond, and their differences were worse than predicting none (1.04 against 0.54 J/m²). The dipole is unchecked. Where two metals' barriers were calculated to differ by 0.65 eV or more, the measured difference was typically a third of that, so a ranking of metals is the calculation's, and may not hold in real contacts. The 25 electron barriers that were calculated at 0.6 eV or less, with 1.5 eV or more for holes, were 0.5 eV too low on average. About a fifth of the library was added after this comparison: most of its magnets, ordered alloys and semimetals, every crystal of over 24 atoms, and those with Pr, Nd or a noble gas. Eleven electron barriers with those metals, seven of them Cr's, were then 0.77 eV off, or 0.43 without Cr on BN, which was 2.2 eV too low. Three more were stopped unfinished.", "properties": {"electron barrier": {"bar": "missed, with an error in a change of substrate of 0.63 eV, against a bar of 0.40 and 1.31 for predicting no change", "least_change_taken_as_resolved": "0.65 eV"}, "hole barrier": {"bar": "missed, with an error in a change of substrate of 0.80 eV, against a bar of 0.40 and 1.71 for predicting no change", "least_change_taken_as_resolved": "0.8 eV"}}, "failed": {"a barrier's change between two metals on one substrate": "an error of 0.44 eV, against a bar of 0.40 and 0.38 for predicting no change", "work of separation": "an error in a change of 1.04 J/m², against a bar of 0.45 and 0.54 for predicting no change"}}, "known_limit": "Against measurements of liquid metals on crystals with a gap, this method's works of separation did worse than predicting no change. They are those of ideal, clean faces, and can be many times the measured ones, above all on diamond, SiC and nitrides.", "warnings": ["Only those faces of In₂O₃ that have small cells were tried, so it may have one of lower energy.", "Nothing tests how far the two crystals would react in time, or whether this interface could be grown. Other faces, endings or oxygen contents can give very different values."], "caution": "Some of these results are doubtful; see the notes after them.", "substrate": {"formula": "In2O3", "space_group": "Ia-3", "lattice_lengths_A": [10.15, 10.15, 10.15], "face": "(110)", "cells_in_the_ending": 1, "outer_planes_before_relaxing": "InO₃, In₃O₂ at 0.4 Å, O at 0.6 Å, In₃O₃ at 2.0 Å", "on_the_relaxed_bare_face": "each element's outermost atom lies at a depth of 0.0 Å for O and 0.3 Å for In", "hse06_gap_eV": 2.6, "r2scan_rvv10_gap_without_spin_orbit_coupling_eV": 1.61, "spin_orbit_coupling_included": true, "bare_ionisation_energy_eV": 7.15, "bare_electron_affinity_eV": 4.54}, "film": {"formula": "TiAl", "space_group": "P4/mmm", "lattice_lengths_A": [2.806, 2.806, 4.061], "face": "(001)", "cells_in_the_ending": 1, "outer_planes_before_relaxing": "Ti, Al at 2.0 Å", "on_the_relaxed_bare_face": "each element's outermost atom lies at a depth of 0.0 Å for Ti and 1.9 Å for Al", "note": "The lattice lengths are the unstrained crystal's, and the bare levels the strained film's.", "bare_work_function_eV": 4.55}, "fit": "9 cells of TiAl(001) on 1 of In₂O₃(110), with [100] along [1-1-1], in 72.9 Å² and 174 atoms; the film is strained by +4.4% and −1.6% in the plane and −1.7% along its normal", "values": {"electron_barrier_eV": -0.53, "hole_barrier_eV": 3.13, "work_of_separation_J_per_m2": 4.63, "shortest_distance_across_A": 1.87, "interface_dipole_eV": 0.53}, "standard_errors": {"electron_barrier_eV": 0.53, "hole_barrier_eV": 0.53, "interface_dipole_eV": 0.53}, "definitions": {"electron_barrier_eV": "The substrate's conduction edge less the Fermi level.", "hole_barrier_eV": "The Fermi level less the substrate's valence edge.", "work_of_separation_J_per_m2": "The energy to part the interface into two relaxed slabs, with the film still strained.", "shortest_distance_across_A": "The shortest distance between an atom of the substrate and one of the film.", "interface_dipole_eV": "How far joining raises the film's levels against the substrate's, from where a common vacuum level puts them.", "standard_errors": "Rough allowances for tied endings, a field in a slab, charge in r²SCAN's bands or a semimetal's gap on the k-mesh. They aren't statistical, and leave out the method's own error."}, "search": ["the learned potential PET-MAD, with D3's dispersion, relaxed 64 placings of 4 pairs of endings, and has a work of separation of 4.67 J/m² for this one", "In₂O₃ ends, before relaxing and in one cell of its face, in InO₃, In₃O₂ at 0.4 Å, O at 0.6 Å, In₃O₃ at 2.0 Å", "TiAl ends, before relaxing and in one cell of its face, in Ti, Al at 2.0 Å"], "other_endings": ["in the same DFT with In₂O₃ ending in In₃O₃, InO₃ at 0.4 Å, InO₃ at 1.8 Å, In₃O₂ at 2.1 Å, which ranks 0.50 J/m² behind: electron barrier −0.65 eV, hole barrier 3.25 eV, dipole +0.69 eV and work of separation 4.13 J/m², with a bare ionisation energy of 7.11 eV for In₂O₃ and Ti–O nearest across (its joined cell's furthest atom, of O, moved 2.08 Å; less sure, for charge in r²SCAN's own bands, a negative barrier, a rearranged joined cell and the start of a reaction or of mixing)"], "bonding": "shortest distance across 1.87 Å (Ti–O, the film's atom first); contacts within 1.17 times their covalent radii and 0.7 Å of both atoms' shortest: Ti–O 22.0 per nm² at 1.87–2.04 Å", "structure": {"cell_A": [[8.79, 0.0, 0.0], [-2.93, 8.288, 0.0], [0.0, 0.0, 46.08]], "symbols": "In O O O In In O O O In O O In O In In O In O O In O O O In In O O O In O O In O In In O In O O In O O O In In O O O In O O In O In In O In O O In O O O In In O O O In O O In O In In O In O O In O O O In In O O O In O O In O In In O In O O In O O O In In O O O In O O In O In In O In O O Al Ti Al Ti Al Ti Al Ti Al Ti Al Ti Al Ti Al Ti Al Ti Al Ti Al Ti Al Ti Al Ti Al Ti Al Ti Al Ti Al Ti Al Ti Al Ti Al Ti Al Ti Al Ti Al Ti Al Ti Al Ti Al Ti Al Ti", "substrate_atoms": 120, "positions_from_the_learned_potential_A": [[4.8, 3.09, 7.14], [0.32, 7.02, 6.92], [0.9, 1.31, 6.93], [5.42, 1.06, 7.03], [7.55, 1.3, 7.23], [1.69, 5.52, 7.19], [5.0, 7.52, 7.22], [6.85, 3.38, 7.17], [3.66, 4.84, 7.1], [-1.68, 7.5, 7.37], [0.86, 4.15, 8.51], [3.6, 2.32, 8.67], [4.21, 0.16, 8.55], [6.55, 5.87, 8.8], [1.47, 2.08, 8.84], [4.42, 6.23, 8.79], [2.29, 6.6, 8.94], [-1.25, 4.02, 9.09], [-0.66, 1.9, 9.23], [2.13, 0.01, 9.2], [1.68, 5.04, 10.43], [5.02, 7.53, 10.49], [5.0, 0.76, 10.48], [3.89, 4.95, 10.5], [4.2, 2.84, 10.69], [-1.66, 6.98, 10.66], [6.28, 3.26, 10.76], [1.97, 2.92, 10.82], [-0.42, 5.16, 10.81], [7.11, 1.17, 10.92], [-0.69, 8.17, 12.12], [1.97, 6.18, 12.18], [4.2, 6.35, 12.2], [-0.43, 2.22, 12.38], [-1.47, 4.14, 12.44], [4.4, 0.0, 12.44], [6.29, 6.06, 12.51], [1.66, 1.93, 12.68], [3.89, 2.11, 12.7], [6.55, 0.11, 12.77], [-1.27, 7.11, 14.0], [6.29, 3.13, 14.07], [3.89, 5.39, 14.08], [-0.43, 5.05, 14.14], [1.66, 5.46, 14.24], [7.52, 1.31, 14.24], [1.97, 3.35, 14.34], [0.85, 7.53, 14.4], [0.85, 0.76, 14.4], [4.2, 3.25, 14.48], [3.78, 8.29, 15.71], [-2.24, 6.44, 15.77], [7.13, 4.28, 15.79], [3.62, 1.74, 15.97], [4.4, 6.22, 16.03], [1.47, 2.07, 16.03], [-0.69, 2.41, 16.09], [1.66, 8.15, 16.27], [2.24, 5.99, 16.29], [5.01, 4.15, 16.35], [7.52, 0.9, 17.58], [2.08, 3.39, 17.66], [-0.85, 4.9, 17.67], [0.96, 0.79, 17.73], [-1.66, 6.97, 17.83], [4.2, 2.83, 17.83], [0.43, 7.38, 17.93], [4.9, 7.04, 17.99], [5.43, 1.02, 17.99], [1.27, 5.32, 18.07], [5.17, 4.03, 19.3], [7.83, 2.04, 19.36], [1.27, 2.21, 19.38], [2.5, 6.37, 19.56], [4.4, 0.0, 19.62], [-1.47, 4.14, 19.62], [3.36, 1.92, 19.68], [4.59, 6.08, 19.86], [-1.97, 6.25, 19.88], [0.69, 4.26, 19.94], [4.59, 2.97, 21.17], [0.43, 7.27, 21.25], [0.96, 1.24, 21.25], [5.43, 0.9, 21.31], [7.52, 1.31, 21.41], [1.66, 5.46, 21.41], [4.9, 7.49, 21.51], [6.71, 3.39, 21.57], [3.78, 4.9, 21.58], [-1.66, 7.39, 21.65], [0.83, 4.19, 22.99], [3.61, 2.27, 22.94], [4.22, 0.14, 22.94], [6.53, 5.88, 23.13], [1.44, 2.09, 23.17], [4.38, 6.2, 23.19], [2.27, 6.58, 23.26], [-1.31, 3.99, 23.45], [8.09, 1.81, 23.47], [2.11, 0.03, 23.54], [1.6, 5.12, 24.83], [4.98, 7.36, 24.98], [4.96, 0.77, 25.02], [3.82, 4.88, 24.93], [4.16, 2.79, 24.92], [-1.69, 7.02, 24.91], [6.23, 3.2, 25.05], [2.0, 2.87, 25.19], [-0.62, 5.21, 25.26], [7.2, 1.14, 25.32], [1.81, 0.08, 26.47], [2.12, 4.85, 28.27], [4.58, 5.94, 26.67], [7.14, 1.97, 28.42], [7.11, 4.12, 26.85], [1.32, 7.53, 26.44], [-1.13, 6.19, 28.16], [0.8, 2.17, 26.79], [4.22, 2.15, 28.31], [2.93, 7.83, 28.47], [-1.36, 7.03, 39.16], [0.11, 0.12, 37.28], [-1.36, 7.03, 35.28], [0.15, 0.13, 33.32], [-1.31, 7.05, 31.24], [7.63, 0.19, 28.89], [-1.36, 4.27, 39.16], [5.97, 5.65, 37.28], [-1.36, 4.27, 35.28], [5.99, 5.67, 33.3], [-1.39, 4.31, 31.25], [6.0, 5.68, 29.14], [7.43, 1.5, 39.16], [5.97, 2.89, 37.28], [7.43, 1.5, 35.28], [5.95, 2.92, 33.31], [7.38, 1.46, 31.42], [5.76, 2.84, 29.35], [1.57, 7.03, 39.16], [3.04, 0.12, 37.28], [1.57, 7.03, 35.28], [3.02, 0.12, 33.3], [1.5, 6.98, 31.37], [-1.23, 8.08, 28.3], [1.57, 4.27, 39.16], [0.11, 5.65, 37.28], [1.57, 4.27, 35.28], [0.09, 5.63, 33.33], [1.54, 4.22, 31.31], [0.37, 5.44, 29.1], [1.57, 1.5, 39.16], [0.11, 2.89, 37.28], [1.57, 1.5, 35.28], [0.11, 2.87, 33.27], [1.66, 1.43, 31.12], [-0.11, 2.73, 29.42], [4.5, 7.03, 39.16], [5.97, 0.12, 37.28], [4.5, 7.03, 35.28], [5.98, 0.1, 33.35], [4.64, 7.06, 31.34], [4.26, 0.37, 29.13], [4.5, 4.27, 39.16], [3.04, 5.65, 37.28], [4.5, 4.27, 35.28], [3.04, 5.64, 33.29], [4.42, 4.34, 31.24], [3.09, 6.08, 29.35], [4.5, 1.5, 39.16], [3.04, 2.89, 37.28], [4.5, 1.5, 35.28], [3.0, 2.9, 33.34], [4.5, 1.57, 31.48], [2.73, 3.18, 29.02]], "relaxed_positions_A": [[4.8, 3.09, 7.14], [0.32, 7.02, 6.92], [0.9, 1.31, 6.93], [5.42, 1.06, 7.03], [7.55, 1.3, 7.23], [1.69, 5.52, 7.19], [5.0, 7.52, 7.22], [6.85, 3.38, 7.17], [3.66, 4.84, 7.1], [-1.68, 7.5, 7.37], [0.86, 4.15, 8.51], [3.6, 2.32, 8.67], [4.21, 0.16, 8.55], [6.55, 5.87, 8.8], [1.47, 2.08, 8.84], [4.42, 6.23, 8.79], [2.29, 6.6, 8.94], [-1.25, 4.02, 9.09], [-0.66, 1.9, 9.23], [2.13, 0.01, 9.2], [1.68, 5.04, 10.43], [5.02, 7.53, 10.49], [5.0, 0.76, 10.48], [3.89, 4.95, 10.5], [4.2, 2.84, 10.69], [-1.66, 6.98, 10.66], [6.28, 3.26, 10.76], [1.97, 2.92, 10.82], [-0.42, 5.16, 10.81], [7.11, 1.17, 10.92], [-0.69, 8.17, 12.12], [1.97, 6.18, 12.18], [4.2, 6.35, 12.2], [-0.43, 2.22, 12.38], [-1.47, 4.14, 12.44], [4.4, 0.0, 12.44], [6.29, 6.06, 12.51], [1.66, 1.93, 12.68], [3.89, 2.11, 12.7], [6.55, 0.11, 12.77], [-1.27, 7.11, 14.0], [6.29, 3.13, 14.07], [3.89, 5.39, 14.08], [-0.43, 5.05, 14.14], [1.66, 5.46, 14.24], [7.52, 1.31, 14.24], [1.97, 3.35, 14.34], [0.85, 7.53, 14.4], [0.85, 0.76, 14.4], [4.2, 3.25, 14.48], [3.78, 8.29, 15.71], [-2.24, 6.44, 15.77], [7.13, 4.28, 15.79], [3.62, 1.74, 15.97], [4.4, 6.22, 16.03], [1.47, 2.07, 16.03], [-0.69, 2.41, 16.09], [1.66, 8.15, 16.27], [2.24, 5.99, 16.29], [5.01, 4.15, 16.35], [7.52, 0.9, 17.58], [2.08, 3.39, 17.66], [-0.85, 4.9, 17.67], [0.96, 0.79, 17.73], [-1.66, 6.97, 17.83], [4.2, 2.83, 17.83], [0.43, 7.38, 17.93], [4.9, 7.04, 17.99], [5.43, 1.02, 17.99], [1.27, 5.32, 18.07], [5.17, 4.03, 19.3], [7.83, 2.04, 19.36], [1.27, 2.21, 19.38], [2.5, 6.37, 19.56], [4.4, 0.0, 19.62], [-1.47, 4.14, 19.62], [3.36, 1.92, 19.68], [4.59, 6.08, 19.86], [-1.97, 6.25, 19.88], [0.69, 4.26, 19.94], [4.59, 2.97, 21.17], [0.43, 7.27, 21.25], [0.96, 1.24, 21.25], [5.43, 0.9, 21.31], [7.52, 1.31, 21.41], [1.66, 5.46, 21.41], [4.9, 7.49, 21.51], [6.71, 3.39, 21.57], [3.78, 4.9, 21.58], [-1.66, 7.39, 21.65], [0.83, 4.2, 22.99], [3.61, 2.27, 22.94], [4.22, 0.14, 22.95], [6.53, 5.88, 23.11], [1.45, 2.1, 23.19], [4.37, 6.2, 23.21], [2.27, 6.58, 23.24], [-1.31, 3.99, 23.46], [8.09, 1.82, 23.46], [2.1, 0.03, 23.52], [1.61, 5.14, 24.85], [4.98, 7.34, 25.0], [4.96, 0.76, 25.0], [3.82, 4.88, 24.95], [4.16, 2.79, 24.94], [-1.7, 7.03, 24.89], [6.22, 3.21, 25.05], [2.0, 2.88, 25.2], [-0.62, 5.22, 25.24], [7.19, 1.15, 25.31], [1.82, 0.06, 26.45], [2.16, 4.88, 28.28], [4.63, 5.9, 26.69], [7.11, 1.89, 28.37], [7.18, 4.12, 26.87], [1.25, 7.58, 26.46], [-1.09, 6.19, 28.16], [0.76, 2.13, 26.78], [4.18, 2.13, 28.26], [2.98, 7.76, 28.51], [-1.36, 7.02, 39.17], [0.1, 0.11, 37.3], [-1.36, 7.02, 35.3], [0.15, 0.11, 33.33], [-1.32, 7.02, 31.25], [7.67, 0.17, 28.95], [-1.36, 4.25, 39.17], [5.96, 5.63, 37.3], [-1.36, 4.25, 35.3], [6.0, 5.64, 33.31], [-1.39, 4.28, 31.23], [6.04, 5.69, 29.17], [7.43, 1.49, 39.17], [5.96, 2.87, 37.3], [7.43, 1.49, 35.3], [5.93, 2.9, 33.31], [7.38, 1.47, 31.41], [5.74, 2.79, 29.31], [1.57, 7.02, 39.17], [3.03, 0.11, 37.3], [1.57, 7.02, 35.3], [3.02, 0.12, 33.29], [1.47, 6.97, 31.38], [-1.21, 8.07, 28.3], [1.57, 4.25, 39.17], [0.1, 5.63, 37.3], [1.57, 4.25, 35.3], [0.1, 5.62, 33.34], [1.52, 4.21, 31.3], [0.4, 5.46, 29.11], [1.57, 1.49, 39.17], [0.1, 2.87, 37.3], [1.57, 1.49, 35.3], [0.1, 2.87, 33.28], [1.64, 1.41, 31.09], [-0.11, 2.73, 29.37], [4.5, 7.02, 39.17], [5.96, 0.11, 37.3], [4.5, 7.02, 35.3], [5.97, 0.09, 33.35], [4.67, 7.04, 31.38], [4.33, 0.36, 29.12], [4.5, 4.25, 39.17], [3.03, 5.63, 37.3], [4.5, 4.25, 35.3], [3.04, 5.63, 33.27], [4.44, 4.3, 31.24], [3.13, 6.07, 29.43], [4.5, 1.49, 39.17], [3.03, 2.87, 37.3], [4.5, 1.49, 35.3], [3.0, 2.89, 33.35], [4.49, 1.55, 31.46], [2.73, 3.19, 29.02]], "largest_force_eV_per_A": 0.034}, "notes_on_the_results": {"warnings": ["The Fermi level has reached r²SCAN's own conduction band, whose carriers hold it back, so the barriers are less sure. The edges are read just behind the relaxed atoms.", "A negative barrier's size isn't reliable, since the edges were corrected after the charge had settled, and the k-mesh misses the band's extremum. It means that there is little or no barrier, and that the other is about the gap.", "The joined cell has rearranged, moving an atom of O in In₂O₃ by 2.2 Å and an atom of Ti in TiAl by 1.7 Å, and another search could end elsewhere.", "The crystals have begun to react or mix, and the values include that. These atoms have lost at least half of their shortest bonds to their own crystal, and are bonded to the other: 5 O of In₂O₃ (from In to Ti) and 2 In of In₂O₃ (from O to Ti)."]}, "run_times": ["structure search with the learned potential PET-MAD and D3 (174 atoms): 743 s on 16 vCPUs (AMD EPYC).", "r²SCAN+rVV10 potentials and edges of a bulk crystal in our DFT code (40 atoms): 42 s on 16 vCPUs (Intel Xeon).", "HSE06 band edges of a bulk crystal in our DFT code (40 atoms): 15 s on 60 vCPUs (AMD EPYC).", "r²SCAN+rVV10 relaxation of a slab in our DFT code, 5 runs (54 to 174 atoms): 60 to 469 s each on 16 vCPUs (AMD EPYC, Intel Xeon).", "r²SCAN+rVV10 single point of a slab in our DFT code, 5 runs (54 to 174 atoms): 42 to 389 s each on 16 vCPUs (AMD EPYC, Intel Xeon)."]}